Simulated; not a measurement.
{"series": "Wet etching by HF with H₃O⁺, with 3 further water molecules: Ge–H, with H or SiH₃ on the centre", "what_changes": "the number of SiH₃ groups on the centre", "about": "These values are gathered from the members' own records, and the series may have further members that aren't given here. A pair of members is compared in the methods that have both. The methods disagree on it if two put it in opposite orders, each by more than any stated margin, and it's otherwise too close to tell if one is within that margin. Signs are counted likewise. A percentage is null where the mean size is within the margin. Agreement between methods doesn't show that they're right.", "quantities": [{"quantity": "the free-energy barrier at 25 °C, in kJ/mol, as the largest rise from the separate reactants, their complex or an intermediate", "methods_and_checks": ["Each cluster is a free molecule, whose name gives the bond that breaks after a dash, or as atoms 1 and 2 of its SMILES, and one step's rate isn't a film's etch rate. The functionals' values are def2-TZVPD single points by PySCF 2.15.1, in SMD water unless another continuum is named, on B3LYP-D4's structures, which a learned potential proposed, and with B3LYP-D4's vibrations. Any CCSD(T) is Psi4 1.11's DLPNO, with MP2's correction to the basis limit and ωB97M-V's solvation. The separate reactants are the cluster alone, and the etchant with its waters, each at 1 mol/L but for water, which is pure. Every method's barrier is along the path whose top is the lowest found by ωB97M-V, though it may start from a minimum beside that path, and every method's highest free energy is on that same path, which needn't be the lowest by the other methods. These calculations missed their check against measurements. ωB97M-V's barriers are 13 kJ/mol (17%) off on average for molecules in water, and order 49 of 53 clearly different pairs rightly, but its differences are about as far off as the measured ones are large. Against films' etch rates it's 27 kJ/mol (30%) off for Si, Ge and their compounds, and 44 (54%) too low for metals' oxides. It orders only 24 of 35 clear pairs of films rightly, and wrongly makes nitride faster than silica in dilute HF, and Ge slower than Si in H₂O₂.", "The etchant's parts start together, and the cost of bringing them together from a dilute bath is left out."], "members": [{"member": "GeH₃–H", "note": "Direct. Its zero leaves out the coming together of HF and H₃O⁺ from a dilute bath, whose free energy is +21 kJ/mol by ωB97M-V at 1 mol/L, from three waters round each.", "ωB97M-V": 133.8, "PBE0-D3(BJ)": 128.1, "r²SCAN-D4": 119.9, "LC-ωPBE-D3(BJ)": 137.6, "CCSD(T)": 147.5, "ωB97M-V in C-PCM": 141.4}, {"member": "GeH₂(SiH₃)–H", "note": "Direct. Its zero leaves out the coming together of HF and H₃O⁺ from a dilute bath, whose free energy is +21 kJ/mol by ωB97M-V at 1 mol/L, from three waters round each.", "ωB97M-V": 135.1, "PBE0-D3(BJ)": 130.8, "r²SCAN-D4": 122.2, "LC-ωPBE-D3(BJ)": 138.5, "CCSD(T)": 148.9, "ωB97M-V in C-PCM": 142.9}, {"member": "GeH(SiH₃)₂–H", "note": "Direct. Its zero leaves out the coming together of HF and H₃O⁺ from a dilute bath, whose free energy is +21 kJ/mol by ωB97M-V at 1 mol/L, from three waters round each.", "ωB97M-V": 137.8, "PBE0-D3(BJ)": 134.9, "r²SCAN-D4": 125.5, "LC-ωPBE-D3(BJ)": 142.2, "ωB97M-V in C-PCM": 143.9}, {"member": "Ge(SiH₃)₃–H", "note": "Direct. Its zero leaves out the coming together of HF and H₃O⁺ from a dilute bath, whose free energy is +21 kJ/mol by ωB97M-V at 1 mol/L, from three waters round each.", "ωB97M-V": 141.3, "PBE0-D3(BJ)": 141.4, "r²SCAN-D4": 130.8, "LC-ωPBE-D3(BJ)": 147.0, "ωB97M-V in C-PCM": 149.0}], "agreement": {"margin": 4.0, "all methods": {"on_each_member's_sign": {"agree": 4, "disagree": 0}, "on_each_pair's_order": {"agree": 2, "disagree": 0, "too_close_to_tell": 4}}, "PBE0-D3(BJ) against ωB97M-V": {"on_each_member's_sign": {"agree": 4, "disagree": 0}, "on_each_pair's_order": {"agree": 2, "disagree": 0, "too_close_to_tell": 4}, "mean_difference": -3.2, "mean_absolute_difference_as_percent_of_the_mean_size": 2.4, "mean_absolute_difference_in_changes_between_members_as_percent_of_their_mean_size": 74.6}, "r²SCAN-D4 against ωB97M-V": {"on_each_member's_sign": {"agree": 4, "disagree": 0}, "on_each_pair's_order": {"agree": 2, "disagree": 0, "too_close_to_tell": 4}, "mean_difference": -12.4, "mean_absolute_difference_as_percent_of_the_mean_size": 9.1, "mean_absolute_difference_in_changes_between_members_as_percent_of_their_mean_size": 42.9}, "LC-ωPBE-D3(BJ) against ωB97M-V": {"on_each_member's_sign": {"agree": 4, "disagree": 0}, "on_each_pair's_order": {"agree": 2, "disagree": 0, "too_close_to_tell": 4}, "mean_difference": 4.32, "mean_absolute_difference_as_percent_of_the_mean_size": 3.2, "mean_absolute_difference_in_changes_between_members_as_percent_of_their_mean_size": 29.8}, "ωB97M-V in C-PCM against ωB97M-V": {"on_each_member's_sign": {"agree": 4, "disagree": 0}, "on_each_pair's_order": {"agree": 2, "disagree": 0, "too_close_to_tell": 4}, "mean_difference": 7.3, "mean_absolute_difference_as_percent_of_the_mean_size": 5.3, "mean_absolute_difference_in_changes_between_members_as_percent_of_their_mean_size": 20.6}, "CCSD(T) against ωB97M-V": {"on_each_member's_sign": {"agree": 2, "disagree": 0}, "on_each_pair's_order": {"agree": 0, "disagree": 0, "too_close_to_tell": 1}, "mean_difference": 13.8, "mean_absolute_difference_as_percent_of_the_mean_size": 10.2, "mean_absolute_difference_in_changes_between_members_as_percent_of_their_mean_size": null}}}, {"quantity": "the path's highest free energy above the separate reactants at 25 °C, in kJ/mol", "methods_and_checks": ["Each cluster is a free molecule, whose name gives the bond that breaks after a dash, or as atoms 1 and 2 of its SMILES, and one step's rate isn't a film's etch rate. The functionals' values are def2-TZVPD single points by PySCF 2.15.1, in SMD water unless another continuum is named, on B3LYP-D4's structures, which a learned potential proposed, and with B3LYP-D4's vibrations. Any CCSD(T) is Psi4 1.11's DLPNO, with MP2's correction to the basis limit and ωB97M-V's solvation. The separate reactants are the cluster alone, and the etchant with its waters, each at 1 mol/L but for water, which is pure. Every method's barrier is along the path whose top is the lowest found by ωB97M-V, though it may start from a minimum beside that path, and every method's highest free energy is on that same path, which needn't be the lowest by the other methods. These calculations missed their check against measurements. ωB97M-V's barriers are 13 kJ/mol (17%) off on average for molecules in water, and order 49 of 53 clearly different pairs rightly, but its differences are about as far off as the measured ones are large. Against films' etch rates it's 27 kJ/mol (30%) off for Si, Ge and their compounds, and 44 (54%) too low for metals' oxides. It orders only 24 of 35 clear pairs of films rightly, and wrongly makes nitride faster than silica in dilute HF, and Ge slower than Si in H₂O₂.", "The etchant's parts start together, and the cost of bringing them together from a dilute bath is left out."], "members": [{"member": "GeH₃–H", "ωB97M-V": 133.8, "PBE0-D3(BJ)": 128.1, "r²SCAN-D4": 119.9, "LC-ωPBE-D3(BJ)": 137.6, "CCSD(T)": 147.5, "ωB97M-V in C-PCM": 141.4}, {"member": "GeH₂(SiH₃)–H", "ωB97M-V": 135.1, "PBE0-D3(BJ)": 130.8, "r²SCAN-D4": 122.2, "LC-ωPBE-D3(BJ)": 138.5, "CCSD(T)": 148.9, "ωB97M-V in C-PCM": 142.9}, {"member": "GeH(SiH₃)₂–H", "ωB97M-V": 137.8, "PBE0-D3(BJ)": 134.9, "r²SCAN-D4": 125.5, "LC-ωPBE-D3(BJ)": 142.2, "ωB97M-V in C-PCM": 143.9}, {"member": "Ge(SiH₃)₃–H", "ωB97M-V": 141.3, "PBE0-D3(BJ)": 141.4, "r²SCAN-D4": 130.8, "LC-ωPBE-D3(BJ)": 147.0, "ωB97M-V in C-PCM": 149.0}], "agreement": {"margin": 4.0, "all methods": {"on_each_member's_sign": {"agree": 4, "disagree": 0}, "on_each_pair's_order": {"agree": 2, "disagree": 0, "too_close_to_tell": 4}}, "PBE0-D3(BJ) against ωB97M-V": {"on_each_member's_sign": {"agree": 4, "disagree": 0}, "on_each_pair's_order": {"agree": 2, "disagree": 0, "too_close_to_tell": 4}, "mean_difference": -3.2, "mean_absolute_difference_as_percent_of_the_mean_size": 2.4, "mean_absolute_difference_in_changes_between_members_as_percent_of_their_mean_size": 74.6}, "r²SCAN-D4 against ωB97M-V": {"on_each_member's_sign": {"agree": 4, "disagree": 0}, "on_each_pair's_order": {"agree": 2, "disagree": 0, "too_close_to_tell": 4}, "mean_difference": -12.4, "mean_absolute_difference_as_percent_of_the_mean_size": 9.1, "mean_absolute_difference_in_changes_between_members_as_percent_of_their_mean_size": 42.9}, "LC-ωPBE-D3(BJ) against ωB97M-V": {"on_each_member's_sign": {"agree": 4, "disagree": 0}, "on_each_pair's_order": {"agree": 2, "disagree": 0, "too_close_to_tell": 4}, "mean_difference": 4.32, "mean_absolute_difference_as_percent_of_the_mean_size": 3.2, "mean_absolute_difference_in_changes_between_members_as_percent_of_their_mean_size": 29.8}, "ωB97M-V in C-PCM against ωB97M-V": {"on_each_member's_sign": {"agree": 4, "disagree": 0}, "on_each_pair's_order": {"agree": 2, "disagree": 0, "too_close_to_tell": 4}, "mean_difference": 7.3, "mean_absolute_difference_as_percent_of_the_mean_size": 5.3, "mean_absolute_difference_in_changes_between_members_as_percent_of_their_mean_size": 20.6}, "CCSD(T) against ωB97M-V": {"on_each_member's_sign": {"agree": 2, "disagree": 0}, "on_each_pair's_order": {"agree": 0, "disagree": 0, "too_close_to_tell": 1}, "mean_difference": 13.8, "mean_absolute_difference_as_percent_of_the_mean_size": 10.2, "mean_absolute_difference_in_changes_between_members_as_percent_of_their_mean_size": null}}}]}